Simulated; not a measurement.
{"material": "P6₃/mmc InGaO₃(0001) on Cmc2₁ Si₂N₂O(100)", "family": "junctions of semiconductors and insulators", "design": {"substrate": "Si2N2O", "film": "InGaO3", "fit": 1}, "method": "One abrupt interface between two stoichiometric slabs in vacuum, at 0 K, with the film strained to the substrate. Indices are on the axes of each space group's standard setting. Each crystal was relaxed beforehand in r²SCAN+rVV10 in VASP. The learned potential PET-MAD ranked its faces and endings, and with D3 chose the arrangement, and but for magnetic metals and some other magnets set the film's thinning and inner displacements and each slab's far face, which DFT holds as they are. r²SCAN+rVV10 in our DFT code (PAW, 480 eV, dipole correction) relaxed up to 6 Å on each side of the interface, and the same atoms of each slab alone, for up to three pairs of endings. The values are those of the pair with the highest work of separation less the cost of its two cuts, which is the potential's less what the bare slabs gain in DFT. That pair's bare substrate is then looked up in a table, made once beforehand, of the slabs that this library's calculations relaxed for the same cut of that face. The lowest in the same cell and on the same k-mesh is taken, unless one on another mesh, or in a smaller cell that tiles this one, is clearly lower. Any with more paired anions is passed over. The table's slab is run as it stands, in this cell and on this k-mesh, and here it's 0.39 J/m² lower than the search's own. So the work of separation, the substrate's bare levels and the dipole are that slab's. The bare film is the search's own, and may not be its lowest. The field that carries the joined cell's band edges to the interface is still fitted with the search's own slab. Band edges are those of the unstrained bulk crystals in HSE06, plus any spin–orbit shift, lined up by the atoms' potentials in each slab's middle, and followed to the interface along any field there. The spin–orbit shifts of InGaO₃ are from r²SCAN in VASP.", "check_against_measurements": {"summary": "The valence offsets were compared with published measurements on 103 pairs, whatever face was measured, and the conduction offsets on 40, many of them derived from measured gaps. They were 0.91 and 0.93 eV off (root mean square). Half of the valence offsets were within 0.38 eV, but 19 missed by over 1 eV, and the worst by 3.9 eV. Sorted afterwards, those with a face that is said to be made neutral by a partly filled plane, or with a warning of a field, did no better than predicting no change, and those with a gap of over 6 eV were about 1.2 eV off. The work and the dipole are unchecked. About a fifth of the library was added after this comparison: most of its magnets, ordered alloys and semimetals, every crystal of over 24 atoms, and those with Pr, Nd or a noble gas.", "properties": {"valence offset": {"bar": "missed, with a mean error in a change of 0.92 eV, against a bar of 0.35 and 1.76 for predicting no change", "least_change_taken_as_resolved": "0.95 eV"}, "conduction offset": {"bar": "missed, with a mean error in a change of 0.70 eV, against a bar of 0.35 and 1.42 for predicting no change", "least_change_taken_as_resolved": "0.95 eV"}}}, "warnings": ["Nothing tests how far the two crystals would react in time, or whether this interface could be grown. Other faces, endings or oxygen contents can give very different values."], "caution": "Some of these results are doubtful; see the notes after them.", "substrate": {"formula": "Si2N2O", "space_group": "Cmc2_1", "lattice_lengths_A": [8.874, 5.489, 4.849], "face": "(100)", "cells_in_the_ending": 1, "outer_planes_before_relaxing": "O, Si₂ at 1.6 Å, N₂ at 1.9 Å, N₂ at 2.5 Å (the cut goes through a plane of O₂, and leaves it partly filled, with O)", "on_the_relaxed_bare_face": "each element's outermost atom lies at a depth of 0.0 Å for O, 1.2 Å for Si and 1.4 Å for N", "hse06_gap_eV": 6.65, "r2scan_rvv10_gap_without_spin_orbit_coupling_eV": 5.54, "spin_orbit_coupling_included": false, "bare_ionisation_energy_eV": 8.06, "bare_electron_affinity_eV": 1.41}, "film": {"formula": "InGaO3", "space_group": "P6_3/mmc", "lattice_lengths_A": [3.322, 3.322, 12.027], "face": "(0001)", "cells_in_the_ending": 2, "outer_planes_before_relaxing": "GaO, O₂ at 2.0 Å", "on_the_relaxed_bare_face": "each element's outermost atom lies at a depth of 0.0 Å for O, 0.8 Å for Ga and 3.3 Å for In", "note": "The lattice lengths are the unstrained crystal's, and the bare levels the strained film's.", "hse06_gap_eV": 3.29, "r2scan_rvv10_gap_without_spin_orbit_coupling_eV": 2.19, "spin_orbit_coupling_included": true, "bare_ionisation_energy_eV": 9.98, "bare_electron_affinity_eV": 6.69}, "fit": "6 cells of InGaO₃(0001) on 2 of Si₂N₂O(100), with [01-10] along [010], in 53.2 Å² and 190 atoms; the film is strained by −2.7% and −4.6% in the plane and +3.3% along its normal", "values": {"valence_offset_eV": -1.36, "conduction_offset_eV": -4.73, "work_of_separation_J_per_m2": 2.64, "shortest_distance_across_A": 1.69, "interface_dipole_eV": 0.55, "alignment": "staggered (type II), with the lower conduction edge in InGaO₃ and the higher valence edge in Si₂N₂O"}, "standard_errors": {}, "definitions": {"valence_offset_eV": "The film's valence edge less the substrate's.", "conduction_offset_eV": "The film's conduction edge less the substrate's.", "work_of_separation_J_per_m2": "The energy to part the interface into two relaxed slabs, with the film still strained.", "shortest_distance_across_A": "The shortest distance between an atom of the substrate and one of the film.", "interface_dipole_eV": "How far joining raises the film's levels against the substrate's, from where a common vacuum level puts them."}, "search": ["the learned potential PET-MAD, with D3's dispersion, relaxed 32 placings, and has a work of separation of 3.10 J/m² for this one, against its own bare slabs", "Si₂N₂O ends, before relaxing and in one cell of its face, in O, Si₂ at 1.6 Å, N₂ at 1.9 Å, N₂ at 2.5 Å (the cut goes through a plane of O₂, and leaves it partly filled, with O)", "InGaO₃(0001) is made neutral by a partly filled outer plane, and ends, before relaxing and in 2 cells of its face, in GaO, O₂ at 2.0 Å"], "other_endings": [], "bonding": "shortest distance across 1.69 Å (O–Si, the film's atom first); contacts within 1.17 times their covalent radii and 0.7 Å of both atoms' shortest: O–Si 3.8 per nm² at 1.69–1.72 Å, Ga–O 3.8 per nm² at 1.81–1.84 Å", "structure": {"cell_A": [[0.0, 5.489, 0.0], [-9.698, 0.0, 0.0], [0.0, 0.0, 56.0]], "symbols": "O Si Si N N N N Si Si O O Si Si N N N N Si Si O O Si Si N N N N Si Si O O Si Si N N N N Si Si O O Si Si N N N N Si Si O O Si Si N N N N Si Si O O Si Si N N N N Si Si O O Si Si N N N N Si Si O O Si Si N N N N Si Si O O Si Si N N N N Si Si O Ga O O O In In O O Ga O Ga O O O In In O O Ga O Ga O O O In In O O O Ga Ga O O O In In O O Ga O Ga O O O In In O O Ga O Ga O O O In In O O O Ga Ga O O O In In O O Ga O Ga O O O In In O O Ga O Ga O O O In In O O O Ga", "substrate_atoms": 100, "positions_from_the_learned_potential_A": [[-4.51, 1.61, 6.99], [-9.64, 1.88, 8.46], [-2.45, 3.49, 9.02], [-1.63, 2.06, 9.03], [-4.09, 3.45, 9.05], [-4.1, 0.74, 9.64], [-1.65, 4.84, 9.55], [-2.44, 0.85, 9.95], [-9.67, 4.72, 9.96], [-4.63, 4.32, 11.52], [-2.14, 1.15, 11.52], [-0.0, 4.66, 13.09], [-2.43, 0.83, 13.09], [-1.68, 4.81, 13.45], [-4.1, 0.68, 13.45], [-4.1, 3.43, 14.03], [-1.68, 2.06, 14.03], [-2.43, 3.57, 14.39], [-0.0, 1.91, 14.39], [-4.59, 1.57, 15.96], [-2.17, 3.92, 15.96], [-0.0, 1.91, 17.53], [-2.43, 3.57, 17.53], [-1.68, 2.06, 17.89], [-4.1, 3.43, 17.89], [-4.1, 0.68, 18.47], [-1.68, 4.81, 18.47], [-2.43, 0.83, 18.83], [-0.0, 4.66, 18.83], [-4.59, 4.32, 20.4], [-2.17, 1.17, 20.4], [-0.0, 4.66, 21.96], [-2.43, 0.83, 21.96], [-1.68, 4.81, 22.33], [-4.1, 0.68, 22.33], [-4.1, 3.43, 22.9], [-1.68, 2.06, 22.9], [-2.43, 3.57, 23.27], [-0.0, 1.91, 23.27], [-4.62, 1.6, 24.81], [-2.12, 3.94, 24.79], [-9.61, 1.91, 26.47], [-2.36, 3.61, 26.35], [-1.59, 2.14, 26.76], [-4.03, 3.45, 26.69], [-4.03, 0.73, 27.2], [-1.64, 4.89, 27.2], [-2.39, 0.91, 27.62], [-0.04, 4.65, 27.83], [-2.22, 1.05, 29.22], [-9.36, 1.61, 6.99], [-4.79, 1.88, 8.46], [-7.3, 3.49, 9.02], [-6.48, 2.06, 9.03], [-8.94, 3.45, 9.05], [-8.95, 0.74, 9.64], [-6.49, 4.84, 9.55], [-7.29, 0.85, 9.95], [-4.82, 4.72, 9.96], [-9.47, 4.32, 11.52], [-6.99, 1.15, 11.52], [-4.85, 4.66, 13.09], [-7.27, 0.83, 13.09], [-6.52, 4.81, 13.45], [-8.95, 0.68, 13.45], [-8.95, 3.43, 14.03], [-6.52, 2.06, 14.03], [-7.27, 3.57, 14.39], [-4.85, 1.91, 14.39], [-9.44, 1.57, 15.96], [-7.02, 3.92, 15.96], [-4.85, 1.91, 17.53], [-7.27, 3.57, 17.53], [-6.52, 2.06, 17.89], [-8.95, 3.43, 17.89], [-8.95, 0.68, 18.47], [-6.52, 4.81, 18.47], [-7.27, 0.83, 18.83], [-4.85, 4.66, 18.83], [-9.44, 4.32, 20.4], [-7.02, 1.17, 20.4], [-4.85, 4.66, 21.96], [-7.27, 0.83, 21.96], [-6.52, 4.81, 22.33], [-8.95, 0.68, 22.33], [-8.95, 3.43, 22.9], [-6.52, 2.06, 22.9], [-7.27, 3.57, 23.27], [-4.85, 1.91, 23.27], [-9.41, 1.61, 24.86], [-7.08, 3.89, 24.84], [-4.85, 1.96, 26.38], [-7.25, 3.6, 26.45], [-6.5, 2.09, 26.79], [-8.91, 3.45, 26.89], [-8.9, 0.68, 27.5], [-6.39, 4.85, 27.24], [-7.17, 0.83, 27.8], [-4.73, 4.72, 27.6], [-6.64, 0.96, 29.32], [-4.14, 1.11, 48.26], [-5.76, 1.19, 49.01], [-5.75, 3.16, 46.48], [-4.14, 0.55, 46.52], [-4.14, 4.1, 45.47], [-5.75, 1.42, 45.26], [-7.37, 2.31, 44.21], [-5.75, 5.03, 44.3], [-7.37, 2.31, 42.27], [-4.14, 4.16, 42.26], [-5.76, 5.06, 42.27], [-5.76, 1.42, 42.26], [-7.37, 2.31, 40.28], [-5.75, 5.06, 40.28], [-4.14, 4.15, 39.16], [-5.75, 1.41, 39.16], [-5.75, 3.25, 38.04], [-4.14, 0.5, 38.04], [-5.74, 3.22, 36.06], [-4.12, 4.12, 36.06], [-4.12, 0.48, 36.06], [-5.73, 1.38, 36.06], [-5.7, 3.2, 34.09], [-4.11, 0.48, 33.97], [-4.13, 4.13, 32.96], [-5.74, 1.45, 32.78], [-7.5, 2.42, 31.89], [-5.8, 5.0, 31.82], [-4.38, 4.47, 29.23], [-6.2, 4.81, 30.03], [-7.37, 1.11, 48.26], [-8.99, 1.19, 49.01], [-8.99, 3.16, 46.48], [-7.37, 0.55, 46.52], [-7.37, 4.1, 45.47], [-8.99, 1.42, 45.26], [-0.91, 2.31, 44.21], [-8.99, 5.03, 44.3], [-0.91, 2.31, 42.27], [-7.37, 4.16, 42.26], [-8.99, 5.06, 42.27], [-8.99, 1.42, 42.26], [-0.9, 2.31, 40.28], [-8.99, 5.06, 40.28], [-7.37, 4.15, 39.16], [-8.99, 1.41, 39.16], [-8.99, 3.25, 38.04], [-7.37, 0.5, 38.04], [-8.97, 3.22, 36.06], [-7.35, 4.12, 36.06], [-7.35, 0.48, 36.06], [-8.97, 1.38, 36.06], [-9.0, 3.2, 34.15], [-7.3, 0.54, 34.06], [-7.35, 4.13, 33.18], [-8.96, 1.36, 32.97], [-0.62, 2.47, 31.7], [-8.95, 4.92, 31.92], [-7.63, 3.82, 29.49], [-8.94, 3.44, 30.67], [-0.91, 1.11, 48.26], [-2.52, 1.19, 49.01], [-2.52, 3.16, 46.48], [-0.9, 0.55, 46.52], [-0.91, 4.1, 45.47], [-2.52, 1.42, 45.26], [-4.14, 2.31, 44.21], [-2.52, 5.03, 44.3], [-4.14, 2.31, 42.27], [-0.91, 4.16, 42.26], [-2.52, 5.06, 42.27], [-2.52, 1.42, 42.26], [-4.14, 2.31, 40.28], [-2.52, 5.06, 40.28], [-0.9, 4.15, 39.16], [-2.52, 1.41, 39.16], [-2.52, 3.25, 38.04], [-0.9, 0.5, 38.04], [-2.5, 3.22, 36.06], [-0.89, 4.12, 36.06], [-0.89, 0.48, 36.06], [-2.5, 1.38, 36.06], [-2.49, 3.21, 34.04], [-0.95, 0.56, 34.0], [-0.88, 4.13, 33.1], [-2.51, 1.44, 32.76], [-4.11, 2.37, 31.81], [-2.46, 4.98, 31.73], [-0.58, 4.18, 29.38], [-2.38, 4.87, 29.91]], "relaxed_positions_A": [[-4.51, 1.61, 6.99], [-9.64, 1.88, 8.46], [-2.45, 3.49, 9.02], [-1.63, 2.06, 9.03], [-4.09, 3.45, 9.05], [-4.1, 0.74, 9.64], [-1.65, 4.84, 9.55], [-2.44, 0.85, 9.95], [-9.67, 4.72, 9.96], [-4.63, 4.32, 11.52], [-2.14, 1.15, 11.52], [-0.0, 4.66, 13.09], [-2.43, 0.83, 13.09], [-1.68, 4.81, 13.45], [-4.1, 0.68, 13.45], [-4.1, 3.43, 14.03], [-1.68, 2.06, 14.03], [-2.43, 3.57, 14.39], [-0.0, 1.91, 14.39], [-4.59, 1.57, 15.96], [-2.17, 3.92, 15.96], [-0.0, 1.91, 17.53], [-2.43, 3.57, 17.53], [-1.68, 2.06, 17.89], [-4.1, 3.43, 17.89], [-4.1, 0.68, 18.47], [-1.68, 4.81, 18.47], [-2.43, 0.83, 18.83], [-0.0, 4.66, 18.83], [-4.59, 4.32, 20.4], [-2.17, 1.17, 20.4], [-0.0, 4.66, 21.96], [-2.43, 0.83, 21.96], [-1.68, 4.81, 22.33], [-4.1, 0.68, 22.33], [-4.1, 3.43, 22.9], [-1.68, 2.06, 22.9], [-2.43, 3.57, 23.27], [-0.0, 1.91, 23.27], [-4.62, 1.58, 24.82], [-2.11, 3.95, 24.79], [-9.62, 1.92, 26.47], [-2.37, 3.62, 26.34], [-1.6, 2.15, 26.77], [-4.04, 3.45, 26.69], [-4.04, 0.74, 27.23], [-1.67, 4.9, 27.22], [-2.4, 0.93, 27.63], [-0.05, 4.66, 27.82], [-2.22, 1.06, 29.24], [-9.36, 1.61, 6.99], [-4.79, 1.88, 8.46], [-7.3, 3.49, 9.02], [-6.48, 2.06, 9.03], [-8.94, 3.45, 9.05], [-8.95, 0.74, 9.64], [-6.49, 4.84, 9.55], [-7.29, 0.85, 9.95], [-4.82, 4.72, 9.96], [-9.47, 4.32, 11.52], [-6.99, 1.15, 11.52], [-4.85, 4.66, 13.09], [-7.27, 0.83, 13.09], [-6.52, 4.81, 13.45], [-8.95, 0.68, 13.45], [-8.95, 3.43, 14.03], [-6.52, 2.06, 14.03], [-7.27, 3.57, 14.39], [-4.85, 1.91, 14.39], [-9.44, 1.57, 15.96], [-7.02, 3.92, 15.96], [-4.85, 1.91, 17.53], [-7.27, 3.57, 17.53], [-6.52, 2.06, 17.89], [-8.95, 3.43, 17.89], [-8.95, 0.68, 18.47], [-6.52, 4.81, 18.47], [-7.27, 0.83, 18.83], [-4.85, 4.66, 18.83], [-9.44, 4.32, 20.4], [-7.02, 1.17, 20.4], [-4.85, 4.66, 21.96], [-7.27, 0.83, 21.96], [-6.52, 4.81, 22.33], [-8.95, 0.68, 22.33], [-8.95, 3.43, 22.9], [-6.52, 2.06, 22.9], [-7.27, 3.57, 23.27], [-4.85, 1.91, 23.27], [-9.4, 1.61, 24.87], [-7.06, 3.9, 24.85], [-4.85, 1.96, 26.37], [-7.25, 3.61, 26.45], [-6.51, 2.09, 26.8], [-8.92, 3.46, 26.89], [-8.91, 0.69, 27.51], [-6.4, 4.85, 27.27], [-7.17, 0.84, 27.82], [-4.73, 4.72, 27.6], [-6.67, 0.95, 29.34], [-4.14, 1.09, 48.25], [-5.75, 1.17, 49.01], [-5.75, 3.14, 46.47], [-4.14, 0.53, 46.51], [-4.14, 4.09, 45.47], [-5.75, 1.4, 45.26], [-7.37, 2.3, 44.2], [-5.75, 5.02, 44.29], [-7.37, 2.3, 42.26], [-4.14, 4.15, 42.26], [-5.75, 5.05, 42.26], [-5.75, 1.4, 42.26], [-7.37, 2.3, 40.27], [-5.75, 5.04, 40.27], [-4.13, 4.14, 39.15], [-5.75, 1.39, 39.15], [-5.75, 3.23, 38.04], [-4.13, 0.49, 38.04], [-5.73, 3.21, 36.05], [-4.12, 4.11, 36.05], [-4.12, 0.46, 36.05], [-5.73, 1.36, 36.05], [-5.7, 3.19, 34.09], [-4.1, 0.47, 33.98], [-4.13, 4.12, 32.95], [-5.74, 1.43, 32.77], [-7.48, 2.4, 31.91], [-5.8, 4.99, 31.82], [-4.37, 4.47, 29.24], [-6.2, 4.8, 30.02], [-7.37, 1.09, 48.25], [-8.99, 1.17, 49.01], [-8.98, 3.14, 46.47], [-7.37, 0.53, 46.51], [-7.37, 4.09, 45.47], [-8.98, 1.4, 45.26], [-0.9, 2.3, 44.2], [-8.98, 5.02, 44.29], [-0.9, 2.3, 42.26], [-7.37, 4.15, 42.26], [-8.99, 5.05, 42.26], [-8.99, 1.4, 42.26], [-0.9, 2.3, 40.27], [-8.98, 5.04, 40.27], [-7.37, 4.14, 39.15], [-8.98, 1.39, 39.15], [-8.98, 3.23, 38.04], [-7.37, 0.49, 38.04], [-8.97, 3.21, 36.05], [-7.35, 4.11, 36.05], [-7.35, 0.46, 36.05], [-8.96, 1.36, 36.05], [-9.0, 3.19, 34.15], [-7.31, 0.52, 34.07], [-7.34, 4.11, 33.17], [-8.95, 1.34, 32.95], [-0.62, 2.46, 31.7], [-8.96, 4.91, 31.92], [-7.62, 3.78, 29.52], [-8.97, 3.46, 30.64], [-0.9, 1.09, 48.25], [-2.52, 1.17, 49.01], [-2.52, 3.14, 46.47], [-0.9, 0.53, 46.51], [-0.9, 4.09, 45.47], [-2.52, 1.4, 45.26], [-4.14, 2.3, 44.2], [-2.52, 5.02, 44.29], [-4.14, 2.3, 42.26], [-0.9, 4.15, 42.26], [-2.52, 5.05, 42.26], [-2.52, 1.4, 42.26], [-4.13, 2.3, 40.27], [-2.52, 5.04, 40.27], [-0.9, 4.14, 39.15], [-2.52, 1.39, 39.15], [-2.52, 3.23, 38.04], [-0.9, 0.49, 38.04], [-2.5, 3.21, 36.05], [-0.88, 4.11, 36.05], [-0.88, 0.46, 36.05], [-2.5, 1.36, 36.05], [-2.5, 3.19, 34.05], [-0.95, 0.55, 34.0], [-0.89, 4.12, 33.09], [-2.5, 1.42, 32.75], [-4.1, 2.35, 31.81], [-2.46, 4.96, 31.72], [-0.58, 4.19, 29.39], [-2.41, 4.87, 29.88]], "largest_force_eV_per_A": 0.037}, "notes_on_the_results": {"warnings": ["The slab of Si₂N₂O carries a field, by which its levels are put 0.23 eV higher at the interface than in its middle. The values are less sure for that.", "Alone, the slab of Si₂N₂O has states deep in its gap, as a face that isn't fully reconstructed does. Its bare levels, the dipole and the work may therefore be far from a real surface's, and so may the line-up where the crystals hardly bond.", "In the slab of InGaO₃, the elements' potentials have shifted from the bulk's by amounts that differ by 0.35 eV, and their mean places its edges.", "InGaO₃'s bare levels, and so the dipole, are those of its partly filled plane, and may be far from a real surface's. So may the line-up, where the crystals hardly bond.", "The joined cell has rearranged, moving an atom of Ga in InGaO₃ by 1.8 Å, and another search could end elsewhere.", "Alone, the slab of Si₂N₂O has rearranged, moving an atom of O by 1.6 Å. Its bare levels are that slab's, and the work is measured against it.", "Alone, the slab of InGaO₃ has rearranged, moving an atom of Ga by 1.5 Å. Its bare levels are that slab's, and the work is measured against it.", "The method joins the film to the table's slab again only where under 0.5 J/m² of work is left, so this joined cell is the search's own, and may not be the lowest. A lower one would have a higher work, and could have another line-up and dipole.", "The comparison with measurements had each search's own bare slabs and joined cell, so it doesn't test a work that is found this way."]}, "run_times": ["structure search with the learned potential PET-MAD and D3 (190 atoms): 913 s on 16 vCPUs (AMD EPYC).", "r²SCAN+rVV10 potentials and edges of a bulk crystal in our DFT code, 2 runs (10 atoms): 6 to 12 s each on 16 vCPUs (AMD EPYC).", "HSE06 band edges of a bulk crystal in our DFT code, 2 runs (10 atoms): 7 to 8 s each on 16 vCPUs (AMD EPYC).", "r²SCAN+rVV10 relaxation of a slab in our DFT code, 3 runs (90 to 190 atoms): 93 to 606 s each on 16 vCPUs (AMD EPYC).", "r²SCAN+rVV10 single point of a slab in our DFT code, 3 runs (90 to 190 atoms): 39 to 159 s each on 16 vCPUs (AMD EPYC).", "r²SCAN+rVV10 single point of the table's slab in our DFT code (100 atoms): 93 s on 16 vCPUs (Intel Xeon).", "HSE06 band edges of Si₂N₂O, at listed points and over the zone, in our DFT code (10 atoms): 11 s on 16 vCPUs (AMD EPYC).", "HSE06 band edges of InGaO₃, at listed points and over the zone, in our DFT code (10 atoms): 13 s on 16 vCPUs (AMD EPYC)."]}